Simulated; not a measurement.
{"formula": "YZr4Ir5", "space_group": "P4/mmm", "property": "plasma frequency and Fermi velocity", "method": {"name": "r²SCAN", "program": "The DFT code and BoltzTraP2 26.3.1", "known_error": "In our tests on 28 metals, its plasma frequencies missed the measured ones by 13% in the median and were mostly too high, most of all in the magnets Fe and FeSn, at 1.7 and 2.6 times the measured."}, "notes": ["BoltzTraP2 interpolated the bands from 759 irreducible k-points. The sums over the Fermi surface are at 300 K, without spin–orbit coupling. The plasma frequency is Drude's, unscreened. All electrons are taken to have one mean free path λ, which isn't calculated. Correlations that make electrons heavier are left out."], "structure": {"cell": {"a": 3.289, "c": 17.019}, "sites": [["Y", "1a", 0, 0, 0], ["Zr", "2g", 0, 0, 0.2085], ["Zr", "2g", 0, 0, 0.4038], ["Ir", "1d", 0.5, 0.5, 0.5], ["Ir", "2h", 0.5, 0.5, 0.1207], ["Ir", "2h", 0.5, 0.5, 0.3095]], "relaxed_in": "r²SCAN", "starting_structure": "a guess, made by putting other elements into a known structure and scaling its cell"}, "values": {"plasma_frequency_eV": 4.75, "rms_fermi_velocity_1e5_m_per_s": 4.67, "resistivity_times_mean_free_path_1e-16_ohm_m2": 11.0, "lowest_plasma_frequency_eV": 2.26, "highest_plasma_frequency_eV": 5.6, "resistivity_times_mean_free_path_along_best_axis_1e-16_ohm_m2": 8.1, "resistivity_times_mean_free_path_along_worst_axis_1e-16_ohm_m2": 39.0}, "ground_state": {"method": "r²SCAN", "program": "dft", "energy_above_hull_meV_per_atom": 81, "magnetic_order": "none"}, "notes_on_the_results": {"notes": ["The plasma frequency is 5.60 eV in the ab plane and 2.26 along c, with a root mean square of 4.75. On their own k-mesh, these sums have 0.73 states per eV and atom at the Fermi level.", "The resistivity times λ is 8.10 × 10⁻¹⁶ Ω m² in the ab plane and 39.0 along c, with a harmonic mean of 11.0."]}, "run_times": {"this_property": ["r²SCAN single point with band energies (10 atoms, 288 k-points, bands at 56 k-points): 12 s on 4 vCPUs (AMD EPYC).", "r²SCAN single point with band energies, 6 runs (10 atoms, 288 k-points): from 10 s (bands at 128 k-points) to 29 s (bands at 320 k-points) on 16 vCPUs (AMD EPYC), summing to 2.1 min.", "BoltzTraP2, band interpolation and Boltzmann transport, 4 runs (10 atoms, 9 bands): from 5 s (56 irreducible k-points) to 9 s (759 irreducible k-points) on 4 vCPUs (Intel Xeon), summing to 26 s.", "Together these used 36 vCPU-minutes."]}}